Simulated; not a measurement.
{"series": "Adsorption of S on α-Al₂O₃(0001)", "what_changes": "how the surface is ended", "about": "These values are gathered from the members' own records, and the series may have further members that aren't given here. A pair of members is compared in the methods that have both. The methods disagree on it if two put it in opposite orders, each by more than any stated margin, and it's otherwise too close to tell if one is within that margin. Signs are counted likewise. A percentage is null where the mean size is within the margin. Agreement between methods doesn't show that they're right.", "quantities": [{"quantity": "adsorption energy, in eV", "methods_and_checks": ["Plane-wave PAW DFT, with one adsorbate in a periodic slab's cell. A learned potential proposed the poses, r²SCAN+rVV10 relaxed the best, and the other functionals took its lowest structure, which they relaxed again on metals and left as it was elsewhere, so another form may be lower in them. Each value is for the lowest structure found in which the adsorbate stays whole, counted from the clean slab and the free adsorbate, and is negative for binding. A member that reacted in every start, or in effect in its lowest structure, is missing. Reactions weren't searched for and no barrier was calculated, so a member with no remark on a lower product may be only metastable too. Members can also differ in their cell, as each one's coverage shows, and unlike surfaces in their slab's thickness and in how fully they're ended."], "members": [{"member": "bare α-Al₂O₃(0001)", "note": "0.7 per nm²; S bonded to the surface's Al at 2.20 Å; its class is unchecked against measurements", "r²SCAN+rVV10": -1.92, "rev-vdW-DF2": -2.04, "RPBE-D3": -1.88, "HSE06-D3": -1.95, "ωB97M-V": -1.89}, {"member": "fluorinated α-Al₂O₃(0001), with 15.3 bridging F per nm²", "note": "0.7 per nm²; no bond to the surface; its class is unchecked against measurements", "r²SCAN+rVV10": -0.13, "rev-vdW-DF2": -0.12, "RPBE-D3": -0.13, "HSE06-D3": -0.17, "ωB97M-V": -0.12}, {"member": "hydroxylated α-Al₂O₃(0001), with 15.3 bridging OH per nm²", "note": "0.7 per nm²; S bonded to the surface's O at 1.79 Å, hydrogen-bonded; its class is unchecked against measurements", "r²SCAN+rVV10": -1.53, "rev-vdW-DF2": -1.72, "RPBE-D3": -1.5, "HSE06-D3": -1.6, "ωB97M-V": -1.57}], "agreement": {"margin": 0.05, "all methods": {"on_each_member's_sign": {"agree": 3, "disagree": 0}, "on_each_pair's_order": {"agree": 3, "disagree": 0}}, "rev-vdW-DF2 against r²SCAN+rVV10": {"on_each_member's_sign": {"agree": 3, "disagree": 0}, "on_each_pair's_order": {"agree": 3, "disagree": 0}, "mean_difference": -0.1, "mean_absolute_difference_as_percent_of_the_mean_size": 8.9, "mean_absolute_difference_in_changes_between_members_as_percent_of_their_mean_size": 11.2}, "RPBE-D3 against r²SCAN+rVV10": {"on_each_member's_sign": {"agree": 3, "disagree": 0}, "on_each_pair's_order": {"agree": 3, "disagree": 0}, "mean_difference": 0.0233, "mean_absolute_difference_as_percent_of_the_mean_size": 2.0, "mean_absolute_difference_in_changes_between_members_as_percent_of_their_mean_size": 2.2}, "HSE06-D3 against r²SCAN+rVV10": {"on_each_member's_sign": {"agree": 3, "disagree": 0}, "on_each_pair's_order": {"agree": 3, "disagree": 0}, "mean_difference": -0.0467, "mean_absolute_difference_as_percent_of_the_mean_size": 3.9, "mean_absolute_difference_in_changes_between_members_as_percent_of_their_mean_size": 2.2}, "ωB97M-V against r²SCAN+rVV10": {"on_each_member's_sign": {"agree": 3, "disagree": 0}, "on_each_pair's_order": {"agree": 3, "disagree": 0}, "mean_difference": 0.0, "mean_absolute_difference_as_percent_of_the_mean_size": 2.2, "mean_absolute_difference_in_changes_between_members_as_percent_of_their_mean_size": 3.9}}}]}